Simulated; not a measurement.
{"formula": "BaTcF6", "space_group": "R-3", "property": "Bader charges", "method": {"name": "r²SCAN, with Bader's analysis of the density", "program": "our DFT code", "known_error": "In our tests on over 100 crystals, our DFT code's and VASP's mean charges of an element differed by 0.01 e in the median, and by about 0.3 e at most, in perchlorates, where our DFT code's match a calculation with all the electrons."}, "notes": ["A Bader charge is not an oxidation state: in a salt it's usually smaller, and in an alloy it also counts how the atoms share the space.", "Our own script averages the atoms' charges, and gives any maximum of the density on a bond between two like atoms of a non-metal or metalloid to those atoms.", "The remaining notes are on the crystal's structure and ground state.", "r²SCAN can choose the wrong magnetic order, or give one to a crystal that really has none."], "caution": "The crystal's structure or ground state is in some doubt; see the notes after the results.", "structure": {"cell": {"a": 7.385, "c": 7.293}, "sites": [["Ba", "3a", 0, 0, 0], ["Tc", "3b", 0, 0, 0.5], ["F", "18f", 0.0691, 0.2326, 0.6644]], "relaxed_in": "r²SCAN", "starting_structure": "a guess, made by putting other elements into another crystal's structure, and relaxing or resizing it with learned potentials"}, "values": {"mean_charges_e": {"Ba": 1.79, "Tc": 2.41, "F": -0.7}, "mean_basin_volumes_Å3": {"Ba": 23.1, "Tc": 10.4, "F": 13.6}}, "ground_state": {"method": "r²SCAN", "program": "our DFT code", "energy_above_hull_meV_per_atom": 0, "magnetic_order": "ferromagnetic", "kind_of_order_is_decided_in_this_method": false}, "notes_on_the_results": {"notes": ["The remaining notes are on the crystal's structure and ground state.", "Learned potentials relaxed some other structures of this formula and put them higher, and DFT didn't calculate them, so one may still be lower.", "The magnetic order is undecided, since the lowest states are too close to rank with confidence.", "The gap depends on the order: in r²SCAN and on the same k-points, another state, with opposed spins and no net moment, has a gap that is 0.06 eV wider.", "Without a U, the gap in r²SCAN of a compound with moments on an open d shell can be several times too narrow."]}, "run_times": {"this_property": ["Our DFT code, r²SCAN single point with Bader charges (8 atoms, 432 k-points, spin-polarised): 17 s on 4 vCPUs (AMD EPYC)."]}}